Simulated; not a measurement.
{"series": "Adsorption of TiCl4 on layered materials", "what_changes": "the material", "about": "These values are gathered from the members' own records, and the series may have further members that aren't given here. A pair of members is compared in the methods that have both. The methods disagree on it if two put it in opposite orders, each by more than any stated margin, and it's otherwise too close to tell if one is within that margin. Signs are counted likewise. A percentage is null where the mean size is within the margin. Agreement between methods doesn't show that they're right.", "quantities": [{"quantity": "adsorption energy, in eV", "methods_and_checks": ["Plane-wave PAW DFT, with one adsorbate in a periodic slab's cell. A learned potential proposed the poses, r²SCAN+rVV10 relaxed the best, and the other functionals took its lowest structure, which they relaxed again on metals and left as it was elsewhere, so another form may be lower in them. Each value is for the lowest structure found in which the adsorbate stays whole, counted from the clean slab and the free adsorbate, and is negative for binding. A member that reacted in every start, or in effect in its lowest structure, is missing. Reactions weren't searched for and no barrier was calculated, so a member with no remark on a lower product may be only metastable too. Members can also differ in their cell, as each one's coverage shows, and unlike surfaces in their slab's thickness and in how fully they're ended."], "members": [{"member": "a free sheet of graphene", "note": "0.8 per nm²; no bond to the surface; its class is unchecked against measurements", "r²SCAN+rVV10": -0.4, "rev-vdW-DF2": -0.39, "RPBE-D3": -0.41}, {"member": "graphite(0001)", "note": "0.8 per nm²; no bond to the surface; its class is unchecked against measurements", "r²SCAN+rVV10": -0.46, "rev-vdW-DF2": -0.43, "RPBE-D3": -0.46}, {"member": "a free monolayer of h-BN", "note": "0.7 per nm²; no bond to the surface; its class is unchecked against measurements", "r²SCAN+rVV10": -0.39, "rev-vdW-DF2": -0.36, "RPBE-D3": -0.38, "HSE06-D3": -0.49, "ωB97M-V": -0.45}, {"member": "a free monolayer of MoS₂", "note": "0.7 per nm²; no bond to the surface; its class is unchecked against measurements", "r²SCAN+rVV10": -0.41, "rev-vdW-DF2": -0.4, "RPBE-D3": -0.48, "HSE06-D3": -0.71, "ωB97M-V": -0.51}, {"member": "a free monolayer of MoSe₂", "note": "0.7 per nm²; no bond to the surface; its class is unchecked against measurements", "r²SCAN+rVV10": -0.42, "rev-vdW-DF2": -0.39, "RPBE-D3": -0.5, "HSE06-D3": -0.74, "ωB97M-V": -0.51}, {"member": "a free monolayer of WS₂", "note": "0.7 per nm²; no bond to the surface; its class is unchecked against measurements", "r²SCAN+rVV10": -0.41, "rev-vdW-DF2": -0.4, "RPBE-D3": -0.5, "HSE06-D3": -0.74, "ωB97M-V": -0.51}, {"member": "a free monolayer of WSe₂", "note": "0.7 per nm²; no bond to the surface; its class is unchecked against measurements", "r²SCAN+rVV10": -0.42, "rev-vdW-DF2": -0.39, "RPBE-D3": -0.52, "HSE06-D3": -0.77, "ωB97M-V": -0.51}], "agreement": {"margin": 0.05, "all methods": {"on_each_member's_sign": {"agree": 7, "disagree": 0}, "on_each_pair's_order": {"agree": 1, "disagree": 0, "too_close_to_tell": 20}}, "rev-vdW-DF2 against r²SCAN+rVV10": {"on_each_member's_sign": {"agree": 7, "disagree": 0}, "on_each_pair's_order": {"agree": 1, "disagree": 0, "too_close_to_tell": 20}, "mean_difference": 0.0214, "mean_absolute_difference_as_percent_of_the_mean_size": 5.2, "mean_absolute_difference_in_changes_between_members_as_percent_of_their_mean_size": null}, "RPBE-D3 against r²SCAN+rVV10": {"on_each_member's_sign": {"agree": 7, "disagree": 0}, "on_each_pair's_order": {"agree": 1, "disagree": 0, "too_close_to_tell": 20}, "mean_difference": -0.0486, "mean_absolute_difference_as_percent_of_the_mean_size": 12.4, "mean_absolute_difference_in_changes_between_members_as_percent_of_their_mean_size": null}, "HSE06-D3 against r²SCAN+rVV10": {"on_each_member's_sign": {"agree": 5, "disagree": 0}, "on_each_pair's_order": {"agree": 0, "disagree": 0, "too_close_to_tell": 10}, "mean_difference": -0.28, "mean_absolute_difference_as_percent_of_the_mean_size": 68.3, "mean_absolute_difference_in_changes_between_members_as_percent_of_their_mean_size": null}, "ωB97M-V against r²SCAN+rVV10": {"on_each_member's_sign": {"agree": 5, "disagree": 0}, "on_each_pair's_order": {"agree": 0, "disagree": 0, "too_close_to_tell": 10}, "mean_difference": -0.088, "mean_absolute_difference_as_percent_of_the_mean_size": 21.5, "mean_absolute_difference_in_changes_between_members_as_percent_of_their_mean_size": null}}}]}